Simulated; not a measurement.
{"formula": "Pd6Ag5As", "space_group": "Immm", "property": "orbital make-up of the electronic states", "method": {"name": "r²SCAN, with Löwdin's projections of the states", "program": "our DFT code", "known_error": "In our tests on 61 crystals, our DFT code and VASP agreed within 0.05 eV on a centre and 1 point on a share nine times in ten, but another choice of orbitals often changes a share by 10 to 60% of itself, and typically moves a centre by 0.1 eV, or by 0.3 for an early metal's d and 0.7 for a metal's p."}, "notes": ["Our DFT code projects the states on free atoms' orbitals, made orthogonal by Löwdin's method, and our own script averages over energy, so counts and shares are approximate.", "A shell's centre is the mean energy of the middle 80% of its filled states, over all its element's atoms, and its marks are the means around their 10% and 90% points. Its count includes its share of the bonds, so a formally empty shell has one too.", "Energies are from the Fermi level, and states are counted down to −12 eV, or −17 for As 4s and As 4p. A shell may have gaps between its marks, so its centre is a mean and needn't be a level. Weight in a distant band can pull a mark far out, and the centre too.", "Densities of states are of both spins, and are converged to about 5%, except beside narrow peaks and in dips. Those at the Fermi level are averaged over about 0.1 eV, so beside a steep edge they take in its tail.", "The rest of the states lies in shells that aren't named, such as most elements' outer s, or in no orbital, as between the atoms. Most metals' empty p shells aren't projected on, so their neighbours' counts and shares take in part of that weight."], "values": {"filled_shells": {"Pd 4d": {"electrons_per_atom": 9.4, "centre_eV": -2.55, "lower_mark_eV": -5.0, "upper_mark_eV": -1.2}, "Ag 4d": {"electrons_per_atom": 9.8, "centre_eV": -4.34, "lower_mark_eV": -5.5, "upper_mark_eV": -2.3}, "As 4s": {"electrons_per_atom": 1.6, "centre_eV": -12.1, "lower_mark_eV": -12.7, "upper_mark_eV": -4.4}, "As 4p": {"electrons_per_atom": 3.3, "centre_eV": -5.07, "lower_mark_eV": -6.5, "upper_mark_eV": -1.1}}, "states_at_the_fermi_level_per_eV_per_atom": 0.27, "mean_states_per_eV_per_atom_in_ranges_from_the_fermi_level": {"−1.5 to 0 eV": 0.89, "−0.3 to 0 eV": 0.29, "0 to 0.3 eV": 0.25, "0 to 1.5 eV": 0.3}, "shares_at_the_fermi_level_percent": {"Pd 4d": 42, "As 4p": 15, "Ag 4d": 8, "As 4s": 2, "the rest": 33}, "states_at_the_fermi_level_per_eV_per_atom_of_its_element": {"Pd 4d": 0.23, "Ag 4d": 0.049, "As 4s": 0.069, "As 4p": 0.49}}, "structure": {"cell": {"a": 4.336, "b": 7.01, "c": 12.606}, "sites": [["Pd", "4g", 0, 0.2933, 0], ["Pd", "8l", 0, 0.2219, 0.3462], ["Ag", "2b", 0, 0.5, 0.5], ["Ag", "4i", 0, 0, 0.1542], ["Ag", "4j", 0.5, 0, 0.3038], ["As", "2c", 0.5, 0.5, 0]], "relaxed_in": "r²SCAN", "starting_structure": "a guess, made by putting other elements into a known structure and scaling its cell"}, "ground_state": {"method": "r²SCAN", "program": "our DFT code", "energy_above_hull_meV_per_atom": 1, "magnetic_order": "none"}, "notes_on_the_results": {"notes": ["Within 1.5 eV of the Fermi level the density of states, per eV and atom and averaged over about 0.1 eV, is highest (2.09) at −1.35 eV. Within 1.5 eV of the Fermi level it is lowest (0.22) at the upper end of that range."]}, "run_times": {"this_property": ["Our DFT code, r²SCAN single point with density of states (12 atoms, 9×9×9 k-mesh, 16×16×16 k-mesh for the density of states): 1.8 min on 16 vCPUs (Intel Xeon)."]}}